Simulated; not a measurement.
{"material": "I4/mmm ZrAl₃(001) on I4₁/amd ThCl₄(001)", "family": "metals on semiconductors and insulators", "design": {"substrate": "ThCl4", "film": "ZrAl3", "fit": 1}, "method": "One abrupt interface between two stoichiometric slabs in vacuum, at 0 K, with the film strained to the substrate. Indices are on the axes of each space group's standard setting. Each crystal was relaxed beforehand in r²SCAN+rVV10 in VASP. The learned potential PET-MAD ranked its faces and endings, and with D3 chose the arrangement, and but for magnetic metals and some other magnets set the film's thinning and inner displacements and each slab's far face, which DFT holds as they are. r²SCAN+rVV10 in our DFT code (PAW, 480 eV, dipole correction) relaxed up to 6 Å on each side of the interface, and the same atoms of each slab alone, for up to three pairs of endings. The values are those of the pair with the highest work of separation less the cost of its two cuts, which is the potential's less what the bare slabs gain in DFT. Band edges are those of the unstrained bulk crystals in HSE06, plus any spin–orbit shift from r²SCAN in VASP, lined up by the atoms' potentials in each slab's middle, and followed to the interface along any field there.", "check_against_measurements": {"summary": "The barriers were compared with published measurements on 249 pairs, whatever face was measured and with a pair's two barriers related by its measured gap, and were 0.45 eV off for electrons and 0.53 for holes (root mean square), with the largest misses on wide gaps. Their differences between two substrates under one metal beat predicting none, though for electrons only narrowly without the gaps of over 5 eV, but those between two metals on one substrate didn't: they were 0.44 eV off against 0.38, though 70% of those measured at 0.2 eV or more had the right sign. The works were compared with those of 62 pairs, mostly from liquid drops on ceramics or glass and then raised by 28% (the median by which the solid metals' calculated surface energies exceed their liquids' measured surface tensions), and were 0.76 J/m² too high on average, most of all on nitrides, SiC and diamond, and their differences were worse than predicting none (1.04 against 0.54 J/m²). The dipole is unchecked. Where two metals' barriers were calculated to differ by 0.65 eV or more, the measured difference was typically a third of that, so a ranking of metals is the calculation's, and may not hold in real contacts. The 25 electron barriers that were calculated at 0.6 eV or less, with 1.5 eV or more for holes, were 0.5 eV too low on average. About a fifth of the library was added after this comparison: most of its magnets, ordered alloys and semimetals, every crystal of over 24 atoms, and those with Pr, Nd or a noble gas. Eleven electron barriers with those metals, seven of them Cr's, were then 0.77 eV off, or 0.43 without Cr on BN, which was 2.2 eV too low. Three more were stopped unfinished.", "properties": {"electron barrier": {"bar": "missed, with an error in a change of substrate of 0.63 eV, against a bar of 0.40 and 1.31 for predicting no change", "least_change_taken_as_resolved": "0.65 eV"}, "hole barrier": {"bar": "missed, with an error in a change of substrate of 0.80 eV, against a bar of 0.40 and 1.71 for predicting no change", "least_change_taken_as_resolved": "0.8 eV"}}, "failed": {"a barrier's change between two metals on one substrate": "an error of 0.44 eV, against a bar of 0.40 and 0.38 for predicting no change", "work of separation": "an error in a change of 1.04 J/m², against a bar of 0.45 and 0.54 for predicting no change"}}, "known_limit": "Against measurements of liquid metals on crystals with a gap, this method's works of separation did worse than predicting no change. They are those of ideal, clean faces, and can be many times the measured ones, above all on diamond, SiC and nitrides.", "warnings": ["Nothing tests how far the two crystals would react in time, or whether this interface could be grown. Other faces, endings or oxygen contents can give very different values."], "caution": "Some of these results are doubtful; see the notes after them.", "substrate": {"formula": "ThCl4", "space_group": "I4_1/amd", "lattice_lengths_A": [8.504, 8.504, 7.486], "face": "(001)", "cells_in_the_ending": 1, "outer_planes_before_relaxing": "Cl₂, Th at 0.6 Å, Cl₂ at 1.1 Å, Cl₂ at 1.9 Å", "on_the_relaxed_bare_face": "each element's outermost atom lies at a depth of 0.0 Å for Cl and 0.9 Å for Th", "hse06_gap_eV": 5.08, "r2scan_rvv10_gap_without_spin_orbit_coupling_eV": 4.2, "spin_orbit_coupling_included": true, "bare_ionisation_energy_eV": 8.44, "bare_electron_affinity_eV": 3.36}, "film": {"formula": "ZrAl3", "space_group": "I4/mmm", "lattice_lengths_A": [3.994, 3.994, 17.179], "face": "(001)", "cells_in_the_ending": 1, "outer_planes_before_relaxing": "ZrAl, Al₂ at 2.2 Å", "on_the_relaxed_bare_face": "each element's outermost atom lies at a depth of 0.0 Å for Al and 0.2 Å for Zr", "note": "The lattice lengths are the unstrained crystal's, and the bare levels the strained film's.", "bare_work_function_eV": 4.27}, "fit": "9 cells of ZrAl₃(001) on 2 of ThCl₄(001), with [100] along [1-10], in 144.6 Å² and 244 atoms; the film is strained by +0.4% and +0.4% in the plane and −0.1% along its normal", "values": {"electron_barrier_eV": 0.66, "hole_barrier_eV": 4.41, "work_of_separation_J_per_m2": 0.52, "shortest_distance_across_A": 2.68, "interface_dipole_eV": 0.24}, "standard_errors": {}, "definitions": {"electron_barrier_eV": "The substrate's conduction edge less the Fermi level.", "hole_barrier_eV": "The Fermi level less the substrate's valence edge.", "work_of_separation_J_per_m2": "The energy to part the interface into two relaxed slabs, with the film still strained.", "shortest_distance_across_A": "The shortest distance between an atom of the substrate and one of the film.", "interface_dipole_eV": "How far joining raises the film's levels against the substrate's, from where a common vacuum level puts them."}, "search": ["the learned potential PET-MAD, with D3's dispersion, relaxed 32 placings of 2 pairs of endings, and has a work of separation of 0.64 J/m² for this one", "ThCl₄ ends, before relaxing and in one cell of its face, in Cl₂, Th at 0.6 Å, Cl₂ at 1.1 Å, Cl₂ at 1.9 Å", "ZrAl₃ ends, before relaxing and in one cell of its face, in ZrAl, Al₂ at 2.2 Å"], "other_endings": ["in the same DFT with ZrAl₃ ending in Al₂, ZrAl at 2.2 Å, which ranks 0.19 J/m² behind: electron barrier 0.82 eV, hole barrier 4.26 eV, dipole +0.07 eV and work of separation 0.34 J/m², with a bare work function of 4.26 eV for ZrAl₃ and Al–Cl nearest across (its joined cell's furthest atom, of Cl, moved 0.88 Å)"], "bonding": "shortest distance across 2.68 Å (Zr–Cl, the film's atom first); contacts within 1.17 times their covalent radii and 0.7 Å of both atoms' shortest: Zr–Cl 6.2 per nm² at 2.68–2.88 Å, Al–Th 1.4 per nm² at 3.21 Å, Zr–Th 1.4 per nm² at 3.40 Å", "structure": {"cell_A": [[8.504, 8.504, 0.0], [-8.504, 8.504, 0.0], [0.0, 0.0, 50.4]], "symbols": "Cl Cl Th Cl Cl Cl Cl Th Cl Cl Cl Cl Th Cl Cl Cl Cl Th Cl Cl Cl Cl Th Cl Cl Cl Cl Th Cl Cl Cl Cl Th Cl Cl Cl Cl Th Cl Cl Cl Cl Th Cl Cl Cl Cl Th Cl Cl Cl Cl Th Cl Cl Cl Cl Th Cl Cl Cl Cl Th Cl Cl Cl Cl Th Cl Cl Cl Cl Th Cl Cl Cl Cl Th Cl Cl Cl Cl Th Cl Cl Cl Cl Th Cl Cl Cl Cl Th Cl Cl Cl Cl Th Cl Cl Al Al Al Zr Al Al Zr Al Al Al Al Zr Al Al Zr Al Al Al Al Zr Al Al Zr Al Al Al Al Zr Al Al Zr Al Al Al Al Zr Al Al Zr Al Al Al Al Zr Al Al Zr Al Al Al Al Zr Al Al Zr Al Al Al Al Zr Al Al Zr Al Al Al Al Zr Al Al Zr Al Al Al Al Zr Al Al Zr Al Al Al Al Zr Al Al Zr Al Al Al Al Zr Al Al Zr Al Al Al Al Zr Al Al Zr Al Al Al Al Zr Al Al Zr Al Al Al Al Zr Al Al Zr Al Al Al Al Zr Al Al Zr Al Al Al Al Zr Al Al Zr Al Al Al Al Zr Al Al Zr Al", "substrate_atoms": 100, "positions_from_the_learned_potential_A": [[0.0, 15.37, 7.7], [-0.0, 1.63, 7.7], [-0.0, 12.75, 8.66], [-2.49, 12.75, 8.04], [2.48, 4.26, 8.04], [-5.83, 8.51, 9.43], [-2.66, 8.49, 9.43], [-8.5, 8.5, 10.04], [-0.0, 5.9, 10.87], [0.0, 2.59, 10.87], [-4.25, 11.18, 11.27], [4.24, 5.82, 11.28], [-4.25, 8.5, 11.87], [-6.9, 8.5, 12.48], [-1.6, 8.51, 12.48], [-1.59, 12.76, 13.19], [1.59, 4.25, 13.19], [4.25, 4.25, 13.76], [-4.25, 10.09, 14.33], [4.25, 6.92, 14.33], [0.0, 6.92, 15.06], [0.0, 1.59, 15.06], [0.0, 4.25, 15.63], [-2.66, 12.76, 16.2], [2.66, 4.25, 16.2], [-5.84, 8.5, 16.93], [-2.66, 8.5, 16.93], [0.0, 0.0, 17.5], [0.0, 5.84, 18.07], [0.0, 2.66, 18.07], [-4.25, 11.17, 18.8], [4.25, 5.84, 18.8], [-4.25, 8.5, 19.37], [-6.92, 8.5, 19.95], [-1.59, 8.5, 19.95], [-1.58, 12.76, 20.55], [1.52, 4.29, 20.84], [-4.23, 12.76, 21.2], [-4.3, 10.1, 21.88], [4.22, 6.92, 21.87], [-0.46, 6.91, 22.83], [-0.38, 1.62, 22.8], [0.18, 4.27, 23.32], [-2.51, 12.77, 23.63], [2.89, 4.26, 23.76], [-5.59, 7.67, 25.17], [-2.39, 9.42, 25.18], [-8.27, 8.31, 24.92], [0.28, 14.15, 25.35], [1.05, 2.35, 25.55], [0.0, 6.86, 7.7], [-0.0, 10.13, 7.7], [-0.0, 4.25, 8.66], [-2.49, 4.25, 8.04], [2.48, 12.77, 8.04], [2.67, 8.51, 9.43], [5.84, 8.49, 9.43], [0.0, 8.5, 10.04], [-0.0, 14.41, 10.87], [0.0, 11.1, 10.87], [4.26, 11.18, 11.27], [-4.26, 5.82, 11.28], [4.25, 8.5, 11.87], [1.61, 8.5, 12.48], [6.9, 8.51, 12.48], [-1.59, 4.25, 13.19], [1.59, 12.76, 13.19], [4.25, 12.76, 13.76], [4.25, 10.09, 14.33], [-4.25, 6.92, 14.33], [-0.0, 15.42, 15.06], [-0.0, 10.09, 15.06], [0.0, 12.76, 15.63], [-2.66, 4.25, 16.2], [2.66, 12.76, 16.2], [2.66, 8.5, 16.93], [5.84, 8.5, 16.93], [0.0, 8.5, 17.5], [-0.0, 14.34, 18.07], [-0.0, 11.17, 18.07], [4.25, 11.17, 18.8], [-4.25, 5.84, 18.8], [4.25, 8.5, 19.37], [1.59, 8.5, 19.95], [6.92, 8.5, 19.95], [-1.65, 4.26, 21.19], [1.53, 12.76, 20.46], [4.14, 12.76, 21.08], [4.32, 10.13, 21.85], [-4.18, 6.88, 21.85], [0.14, 15.46, 22.44], [0.15, 10.07, 22.44], [0.08, 12.76, 22.82], [-1.92, 4.26, 25.09], [2.83, 12.77, 23.53], [2.92, 9.34, 25.17], [6.11, 7.65, 25.18], [0.22, 8.72, 24.93], [1.06, 6.18, 25.54], [0.31, 11.39, 25.35], [-6.67, 8.52, 42.7], [1.83, 14.19, 42.7], [6.08, 7.1, 40.61], [0.41, 15.6, 40.51], [1.83, 14.18, 38.48], [-6.67, 8.51, 38.48], [0.42, 15.6, 36.47], [-5.25, 7.1, 36.35], [1.84, 14.18, 34.21], [-6.67, 8.52, 34.22], [0.42, 15.59, 32.11], [-5.25, 7.08, 31.96], [-1.0, 14.18, 29.88], [7.48, 8.53, 29.96], [6.1, 7.16, 27.79], [0.4, 15.71, 28.03], [-3.84, 11.35, 42.7], [-3.84, 8.52, 42.7], [0.41, 1.43, 40.61], [-5.26, 9.93, 40.51], [-3.84, 8.51, 38.48], [-3.84, 11.35, 38.48], [-5.25, 9.93, 36.47], [-2.42, 9.93, 36.35], [-3.83, 8.51, 34.21], [-3.83, 11.35, 34.22], [-5.24, 9.92, 32.14], [-2.4, 9.93, 31.96], [-6.65, 8.52, 29.96], [1.86, 2.83, 30.02], [0.44, 1.5, 28.0], [-5.21, 9.96, 28.02], [-1.0, 14.18, 42.7], [-1.0, 11.35, 42.7], [3.25, 4.26, 40.61], [-2.42, 12.77, 40.51], [-1.01, 11.35, 38.48], [-1.0, 14.18, 38.48], [-2.42, 12.77, 36.47], [0.42, 12.77, 36.35], [-1.0, 11.35, 34.21], [-1.0, 14.19, 34.22], [-2.39, 12.77, 32.11], [0.43, 12.77, 31.93], [-3.79, 11.35, 29.94], [4.71, 5.68, 29.94], [3.24, 4.26, 27.99], [-2.44, 12.77, 27.88], [-3.84, 5.68, 42.7], [4.66, 11.35, 42.7], [0.41, 12.77, 40.61], [3.25, 12.77, 40.51], [4.66, 11.35, 38.48], [-3.84, 5.68, 38.48], [3.25, 12.77, 36.47], [-2.42, 4.26, 36.35], [4.67, 11.35, 34.21], [-3.83, 5.68, 34.22], [3.24, 12.77, 32.07], [-2.44, 4.26, 31.98], [1.85, 11.36, 29.86], [1.85, 14.18, 29.87], [0.41, 12.77, 27.77], [3.27, 12.77, 27.84], [-1.0, 8.52, 42.7], [-1.0, 5.68, 42.7], [-5.26, 7.1, 40.61], [-2.42, 7.1, 40.51], [-1.01, 5.68, 38.48], [-1.0, 8.51, 38.48], [-2.42, 7.1, 36.47], [0.42, 7.1, 36.35], [-1.0, 5.68, 34.21], [-1.0, 8.52, 34.22], [-2.43, 7.1, 32.12], [0.41, 7.11, 31.98], [-3.86, 5.67, 29.87], [-3.83, 8.5, 29.92], [-5.29, 7.17, 27.76], [-2.41, 7.06, 27.89], [1.83, 11.35, 42.7], [1.83, 8.52, 42.7], [-2.42, 9.93, 40.61], [0.41, 9.93, 40.51], [1.83, 8.51, 38.48], [1.83, 11.35, 38.48], [0.42, 9.93, 36.47], [3.25, 9.93, 36.35], [1.84, 8.51, 34.21], [1.84, 11.35, 34.22], [0.42, 9.94, 32.11], [3.25, 9.95, 31.96], [-1.02, 8.5, 29.96], [-1.0, 11.35, 29.88], [-2.41, 9.87, 27.79], [0.4, 9.83, 28.03], [-1.0, 2.85, 42.7], [7.5, 8.52, 42.7], [3.25, 9.93, 40.61], [6.08, 9.93, 40.51], [7.5, 8.51, 38.48], [-1.0, 2.85, 38.48], [6.09, 9.93, 36.47], [0.42, 1.43, 36.35], [7.51, 8.51, 34.21], [-1.0, 2.85, 34.22], [6.08, 9.93, 32.12], [0.41, 1.42, 31.98], [4.68, 8.54, 29.92], [4.65, 11.36, 29.88], [3.22, 9.86, 27.76], [6.09, 9.96, 27.9], [1.83, 5.68, 42.7], [1.83, 2.85, 42.7], [-2.42, 4.26, 40.61], [0.41, 4.26, 40.51], [1.83, 2.84, 38.48], [1.83, 5.68, 38.48], [0.42, 4.26, 36.47], [3.25, 4.26, 36.35], [1.84, 2.84, 34.21], [1.84, 5.68, 34.22], [0.41, 4.26, 32.15], [3.27, 4.26, 31.98], [-1.05, 2.84, 29.98], [-1.05, 5.69, 29.98], [-2.38, 4.26, 27.8], [0.4, 4.26, 28.17], [4.67, 8.52, 42.7], [4.66, 5.68, 42.7], [0.41, 7.1, 40.61], [3.25, 7.1, 40.51], [4.66, 5.68, 38.48], [4.67, 8.51, 38.48], [3.25, 7.1, 36.47], [6.09, 7.1, 36.35], [4.67, 5.68, 34.21], [4.67, 8.52, 34.22], [3.27, 7.11, 32.13], [6.1, 7.09, 31.96], [1.86, 5.7, 30.01], [1.86, 8.52, 29.96], [0.44, 7.03, 28.0], [3.29, 7.07, 28.01]], "relaxed_positions_A": [[0.0, 15.37, 7.7], [-0.0, 1.63, 7.7], [-0.0, 12.75, 8.66], [-2.49, 12.75, 8.04], [2.48, 4.26, 8.04], [-5.83, 8.51, 9.43], [-2.66, 8.49, 9.43], [-8.5, 8.5, 10.04], [-0.0, 5.9, 10.87], [0.0, 2.59, 10.87], [-4.25, 11.18, 11.27], [4.24, 5.82, 11.28], [-4.25, 8.5, 11.87], [-6.9, 8.5, 12.48], [-1.6, 8.51, 12.48], [-1.59, 12.76, 13.19], [1.59, 4.25, 13.19], [4.25, 4.25, 13.76], [-4.25, 10.09, 14.33], [4.25, 6.92, 14.33], [0.0, 6.92, 15.06], [0.0, 1.59, 15.06], [0.0, 4.25, 15.63], [-2.66, 12.76, 16.2], [2.66, 4.25, 16.2], [-5.84, 8.5, 16.93], [-2.66, 8.5, 16.93], [0.0, 0.0, 17.5], [0.0, 5.84, 18.07], [0.0, 2.66, 18.07], [-4.25, 11.17, 18.8], [4.25, 5.84, 18.8], [-4.25, 8.5, 19.37], [-6.92, 8.5, 19.95], [-1.59, 8.5, 19.95], [-1.6, 12.76, 20.53], [1.57, 4.27, 20.84], [-4.21, 12.76, 21.27], [-4.25, 10.07, 21.84], [4.26, 6.94, 21.84], [-0.46, 6.88, 22.83], [-0.42, 1.63, 22.81], [0.17, 4.26, 23.42], [-2.51, 12.76, 23.61], [2.93, 4.25, 23.73], [-5.6, 7.66, 25.13], [-2.4, 9.48, 25.17], [-8.29, 8.33, 25.07], [0.3, 14.12, 25.3], [1.03, 2.44, 25.51], [0.0, 6.86, 7.7], [-0.0, 10.13, 7.7], [-0.0, 4.25, 8.66], [-2.49, 4.25, 8.04], [2.48, 12.77, 8.04], [2.67, 8.51, 9.43], [5.84, 8.49, 9.43], [0.0, 8.5, 10.04], [-0.0, 14.41, 10.87], [0.0, 11.1, 10.87], [4.26, 11.18, 11.27], [-4.26, 5.82, 11.28], [4.25, 8.5, 11.87], [1.61, 8.5, 12.48], [6.9, 8.51, 12.48], [-1.59, 4.25, 13.19], [1.59, 12.76, 13.19], [4.25, 12.76, 13.76], [4.25, 10.09, 14.33], [-4.25, 6.92, 14.33], [0.0, 15.42, 15.06], [0.0, 10.09, 15.06], [0.0, 12.76, 15.63], [-2.66, 4.25, 16.2], [2.66, 12.76, 16.2], [2.66, 8.5, 16.93], [5.84, 8.5, 16.93], [0.0, 8.5, 17.5], [0.0, 14.34, 18.07], [0.0, 11.17, 18.07], [4.25, 11.17, 18.8], [-4.25, 5.84, 18.8], [4.25, 8.5, 19.37], [1.59, 8.5, 19.95], [6.92, 8.5, 19.95], [-1.65, 4.26, 21.14], [1.59, 12.76, 20.45], [4.18, 12.76, 21.15], [4.31, 10.1, 21.82], [-4.19, 6.91, 21.82], [0.16, 15.43, 22.44], [0.17, 10.09, 22.45], [0.1, 12.76, 22.86], [-1.99, 4.26, 25.01], [2.9, 12.76, 23.54], [2.91, 9.37, 25.14], [6.1, 7.56, 25.17], [0.21, 8.69, 25.07], [1.04, 6.08, 25.51], [0.32, 11.4, 25.3], [-6.68, 8.51, 42.74], [1.82, 14.19, 42.74], [6.07, 7.1, 40.64], [0.4, 15.6, 40.54], [1.82, 14.18, 38.52], [-6.68, 8.51, 38.52], [0.41, 15.6, 36.5], [-5.26, 7.1, 36.39], [1.82, 14.18, 34.25], [-6.68, 8.52, 34.25], [0.41, 15.59, 32.1], [-5.26, 7.08, 31.99], [-1.01, 14.18, 29.9], [7.47, 8.52, 29.97], [6.1, 7.14, 27.82], [0.4, 15.68, 28.06], [-3.85, 11.35, 42.74], [-3.85, 8.52, 42.74], [0.4, 1.43, 40.64], [-5.27, 9.93, 40.54], [-3.85, 8.51, 38.52], [-3.85, 11.35, 38.52], [-5.26, 9.93, 36.5], [-2.43, 9.93, 36.39], [-3.84, 8.51, 34.25], [-3.84, 11.35, 34.25], [-5.25, 9.92, 32.15], [-2.42, 9.93, 31.99], [-6.65, 8.51, 29.98], [1.85, 2.83, 30.03], [0.43, 1.49, 28.03], [-5.22, 9.97, 27.95], [-1.01, 14.18, 42.74], [-1.02, 11.35, 42.74], [3.24, 4.26, 40.64], [-2.43, 12.77, 40.54], [-1.02, 11.35, 38.52], [-1.01, 14.18, 38.52], [-2.43, 12.77, 36.5], [0.41, 12.77, 36.39], [-1.01, 11.35, 34.25], [-1.01, 14.19, 34.25], [-2.41, 12.77, 32.12], [0.41, 12.77, 31.96], [-3.81, 11.34, 29.96], [4.7, 5.69, 29.96], [3.22, 4.26, 28.07], [-2.46, 12.77, 27.86], [-3.85, 5.68, 42.74], [4.65, 11.35, 42.74], [0.4, 12.77, 40.64], [3.24, 12.77, 40.54], [4.65, 11.35, 38.52], [-3.85, 5.68, 38.52], [3.24, 12.77, 36.5], [-2.43, 4.26, 36.39], [4.66, 11.35, 34.25], [-3.84, 5.68, 34.25], [3.23, 12.77, 32.08], [-2.46, 4.26, 32.0], [1.84, 11.36, 29.88], [1.84, 14.17, 29.88], [0.39, 12.77, 27.74], [3.26, 12.77, 27.84], [-1.01, 8.51, 42.74], [-1.02, 5.68, 42.74], [-5.27, 7.1, 40.64], [-2.43, 7.1, 40.54], [-1.02, 5.68, 38.52], [-1.01, 8.51, 38.52], [-2.43, 7.1, 36.5], [0.41, 7.1, 36.39], [-1.01, 5.68, 34.25], [-1.01, 8.52, 34.25], [-2.44, 7.1, 32.13], [0.4, 7.11, 32.01], [-3.86, 5.68, 29.89], [-3.84, 8.5, 29.91], [-5.31, 7.17, 27.77], [-2.42, 7.07, 27.82], [1.82, 11.35, 42.74], [1.82, 8.52, 42.74], [-2.43, 9.93, 40.64], [0.4, 9.93, 40.54], [1.82, 8.51, 38.52], [1.82, 11.35, 38.52], [0.41, 9.93, 36.5], [3.24, 9.93, 36.39], [1.82, 8.51, 34.25], [1.82, 11.35, 34.25], [0.41, 9.94, 32.1], [3.25, 9.95, 31.99], [-1.04, 8.5, 29.97], [-1.01, 11.36, 29.9], [-2.4, 9.89, 27.82], [0.4, 9.85, 28.06], [-1.01, 2.85, 42.74], [7.49, 8.52, 42.74], [3.24, 9.93, 40.64], [6.07, 9.93, 40.54], [7.49, 8.51, 38.52], [-1.01, 2.85, 38.52], [6.07, 9.93, 36.5], [0.41, 1.43, 36.39], [7.49, 8.51, 34.25], [-1.01, 2.85, 34.25], [6.07, 9.93, 32.14], [0.4, 1.41, 32.01], [4.67, 8.53, 29.91], [4.64, 11.35, 29.89], [3.19, 9.86, 27.77], [6.08, 9.96, 27.83], [1.82, 5.68, 42.74], [1.82, 2.85, 42.74], [-2.43, 4.26, 40.64], [0.4, 4.26, 40.54], [1.82, 2.84, 38.52], [1.82, 5.68, 38.52], [0.41, 4.26, 36.5], [3.24, 4.26, 36.39], [1.82, 2.84, 34.25], [1.82, 5.68, 34.25], [0.4, 4.26, 32.15], [3.26, 4.26, 32.01], [-1.06, 2.83, 29.99], [-1.06, 5.69, 29.99], [-2.38, 4.26, 27.87], [0.39, 4.26, 28.13], [4.66, 8.51, 42.74], [4.65, 5.68, 42.74], [0.4, 7.1, 40.64], [3.24, 7.1, 40.54], [4.65, 5.68, 38.52], [4.66, 8.51, 38.52], [3.24, 7.1, 36.5], [6.07, 7.1, 36.39], [4.66, 5.68, 34.25], [4.66, 8.52, 34.25], [3.25, 7.11, 32.15], [6.08, 7.1, 31.99], [1.85, 5.7, 30.03], [1.85, 8.52, 29.98], [0.43, 7.03, 28.03], [3.28, 7.06, 27.95]], "largest_force_eV_per_A": 0.032}, "notes_on_the_results": {"warnings": ["The joined cell has rearranged, moving an atom of Cl in ThCl₄ by 1.5 Å, and another search could end elsewhere.", "The crystals have begun to react or mix, and the values include that. These atoms have lost at least half of their shortest bonds to their own crystal, and are bonded to the other: 1 Cl of ThCl₄ (from Th to Zr)."]}, "run_times": ["structure search with the learned potential PET-MAD and D3 (244 atoms): 472 s on 16 vCPUs (AMD EPYC).", "r²SCAN+rVV10 potentials and edges of a bulk crystal in our DFT code (10 atoms): 5 s on 16 vCPUs (AMD EPYC).", "HSE06 band edges of a bulk crystal in our DFT code (10 atoms): 11 s on 16 vCPUs (AMD EPYC).", "r²SCAN+rVV10 relaxation of a slab in our DFT code, 5 runs (100 to 244 atoms): 111 to 1,280 s each on 16 vCPUs (AMD EPYC, Intel Xeon).", "r²SCAN+rVV10 single point of a slab in our DFT code, 2 runs (244 atoms): 387 to 388 s each on 60 vCPUs (Intel Xeon).", "r²SCAN+rVV10 single point of a slab in our DFT code, 3 runs (100 to 144 atoms): 68 to 151 s each on 16 vCPUs (AMD EPYC)."]}